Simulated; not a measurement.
{"reaction": "Ir(Me-amd)(CO)2 + NH2 → Ir(CH3NC(CH3)NCH2)(CO)2 + NH3", "what": "Abstraction in the gas: NH2 takes H from C.", "abbreviations": {"Me-amd": "N,N'-dimethylacetamidinate, C4H9N2"}, "about": "One reaction of two uncharged molecules in the gas. The first is a precursor for atomic layer or chemical vapour deposition, a fragment of one or the product of its earlier exchanges, and the other a co-reactant, etchant, by-product or radical that it may meet. Such reactions run where doses overlap, and are only analogues of those on a surface. The reaction was listed by rule, so the same pair may react faster in another way, and its molecules may never have been made. Each is taken as a monomer, though some, such as BH3 and many of Al's, dimerise. Formulas show which atoms are joined, and no multiple bonds.", "method": {"program": "PySCF 2.15.1, in Gaussian basis sets with density fitting. Elements beyond Kr have scalar-relativistic core potentials, and lighter ones no relativity.", "search": "The learned potential OrbMol-v2 searched each molecule's shapes, conformers and spins. It sought the path from random guesses with the bonds half made, and by drawing the free molecules together, and followed each saddle down on both sides. Isomers of one complex are taken to interconvert freely.", "structures": "The lowest few forms of each molecule and the lowest path's saddles were relaxed in ωB97X-D3(BJ), in def2-TZVP with def2-SVP on C and H. So were that path's intermediates, and the reactants' complex and the deepest one where the potential binds them by over 34 kJ/mol, in one whole spin. That functional also gave the harmonic vibrations (by finite differences), the dipoles, the Mayer bond orders and the Hirshfeld charges, whose free atoms are spherical, spin-restricted Hartree–Fock ones.", "energies": "Single points on those structures in def2-TZVPD, with no counterpoise correction. ωB97M-V is the main method, and each molecule has the spin that is lowest in it. Open shells are unrestricted, and so is a singlet saddle, pair's complex or molecule with a partly filled d shell, where ωB97X-D3(BJ) finds that lower. Those states were tested for stability only in that functional, from which the others start. The d⁰ molecules of Cr, Ru and Os were tested too, unless a doubt says otherwise, but are taken as open shells only where all four functionals prefer that by 8 kJ/mol or more, since exact exchange favours it. Other singlet molecules are restricted and untested. r²SCAN has no exact exchange, and usually puts barriers too low. Spin–orbit coupling is left out, but for the levels of free O, OH and halogen atoms, which are from separate first-order PBE0 runs in our DFT code.", "thermal_terms": "Ideal gases at 1 bar, of rigid rotors with unscaled harmonic vibrations, each in one conformer. The entropy of modes under about 100 cm⁻¹ is damped by Grimme's formula. All the methods share these terms.", "rates": "Transition-state theory from the free reactants over each saddle, with Eckart's tunnelling. That is in series with their meeting, as hard spheres 5 Å across, and with the products' parting, by detailed balance with such a meeting (or for a single product, with its falling apart at kT/h). They're forward rates, in the limit of high pressure, with any complex in a steady state. An error of 10 kJ/mol changes one eightfold at 300 °C. The shared entropies' error can be tenfold too, and isn't in the spread."}, "known_errors": ["Against measurements on small molecules, ωB97M-V missed three of our five marks. Its reaction enthalpies are off by 7 kJ/mol on average (8%) in 27 cases with no transition metal, which passed, and by 20 (24%) in 14 with one, which missed. Its 16 rates of abstraction are off threefold on average, which passed. Its 12 other rates are off twentyfold, and their changes between like cases by 106%, which missed. The worst are its only two of transition metals: Ti(NMe2)4 with NH3 is ten million times too slow, for no known reason, and Fe(CO)4 with H2, which changes spin, 20,000 times too fast. Its 20 activation energies are off by 7 kJ/mol (42%), which missed. In that order CCSD(T), which lacks that Ti case, is off by 6%, 16%, elevenfold, eightfold and 21%. Four more cases have no calculated rate. Nearly all the rates are of silanes and germanes, and none is of Mo, W, Ru, Rh or Ir, nor of an exchange between centres, a silylation, an addition to an oxo or a transfer of O.", "In 47 random cases with a rate, most of them small, a separate search from other random starts gave one over ten times higher in 1 (2%), by 300,000 times, and over ten times lower in 2.", "DFT refines only the potential's lowest saddle for a stage, unless that fails. "], "molecules": {"Ir(Me-amd)(CO)2": {"spin": "singlet", "reacting_bonds": ["C–H 1.10 Å, order 0.95"], "charges_e": ["Ir +0.06", "C -0.07"], "dipole_D": 4.9, "symmetry_number": 1}, "NH2": {"spin": "doublet", "dipole_D": 1.95, "symmetry_number": 2}, "Ir(CH3NC(CH3)NCH2)(CO)2": {"search": "This form is from a further search, which started from a like molecule's form. It's 3 kJ/mol under the first search's in ωB97M-V, from which the path was sought.", "spin": "doublet", "charges_e": ["Ir +0.07"], "dipole_D": 4.16, "symmetry_number": 1}, "NH3": {"spin": "singlet", "reacting_bonds": ["N–H 1.01 Å, order 1.00"], "charges_e": ["N -0.33"], "dipole_D": 1.7, "symmetry_number": 3}}, "reaction_enthalpy_at_298_K_kJ_mol": {"ωB97M-V": -86.2, "PW6B95-D3(BJ)": -93.6, "PBE0-D3(BJ)": -90.1, "r²SCAN-D4": -90.8, "range": "7.4 kJ/mol, 8% of their mean size", "signs": "agree"}, "of_which_zero_point_kJ_mol": 4.8, "reaction_entropy_at_298_K_J_mol_K": -9.6, "ωB97M-V_reaction_free_energy_at_1_bar_kJ_mol": {"100 °C": -83.2, "200 °C": -83.1, "300 °C": -83.3, "400 °C": -83.6}, "paths": [{"whole_spin": "doublet", "tries": 224, "path": "The lowest found. A lower one may exist.", "stages": [{"saddle_between": "the reactants' complex and the products' complex, by descents on the potential, whose saddle is like this one", "imaginary_mode_cm-1": "493i", "enthalpy_over_the_free_reactants_at_298_K_kJ_mol": {"ωB97M-V": -15.4, "PW6B95-D3(BJ)": -23.4, "PBE0-D3(BJ)": -30.1, "r²SCAN-D4": -43.7, "range": "28.3 kJ/mol, 101% of their mean size", "signs": "agree"}, "of_which_zero_point_kJ_mol": 8.9, "entropy_at_298_K_J_mol_K": -181.4, "parting": ["C–H 1.22 Å, order 0.69"], "forming": ["N–H 1.60 Å, order 0.22"], "other_bonds_between_the_two": ["Ir–N 2.06 Å, order 0.70"], "charge_on_the_first_reactants_atoms_e": 0.1, "spin_on_them": 0.88, "structure_Å": "Ir 0.00 0.00 0.00; C -1.87 2.05 1.13; H -1.98 1.95 2.22; H -2.31 3.00 0.82; H -2.43 1.24 0.65; N -0.45 1.94 0.74; C 0.32 2.99 0.96; C -0.22 4.21 1.67; H -0.71 3.94 2.62; H 0.61 4.89 1.88; H -0.96 4.74 1.05; N 1.58 3.13 0.53; C 2.38 2.08 0.14; H 2.38 1.19 0.80; H 3.40 2.40 -0.13; H 1.84 1.64 -0.86; C 0.26 -1.67 -0.75; O 0.40 -2.70 -1.24; C -0.47 -0.76 1.64; O -0.75 -1.20 2.66; N 0.65 0.97 -1.69; H 0.90 0.44 -2.52; H 0.09 1.76 -1.98"}], "lowest_complexes_found": [{"what": "the products' complex", "enthalpy_over_the_free_reactants_at_298_K_kJ_mol": {"ωB97M-V": -107.2, "PW6B95-D3(BJ)": -102.5, "PBE0-D3(BJ)": -112.7, "r²SCAN-D4": -117.8, "range": "15.3 kJ/mol, 14% of their mean size", "signs": "agree"}, "entropy_at_298_K_J_mol_K": -171.2, "parting": ["C–H 2.54 Å, order 0.00"], "forming": ["N–H 1.02 Å, order 0.96"], "other_bonds_between_the_two": ["Ir–N 2.18 Å, order 0.48"], "charge_on_the_first_reactants_atoms_e": -0.14, "spin_on_them": 0.97}, {"what": "the reactants' complex", "enthalpy_over_the_free_reactants_at_298_K_kJ_mol": {"ωB97M-V": -42.8, "PW6B95-D3(BJ)": -40.5, "PBE0-D3(BJ)": -40.7, "r²SCAN-D4": -52.0, "range": "11.5 kJ/mol, 26% of their mean size", "signs": "agree"}, "entropy_at_298_K_J_mol_K": -159.2, "parting": ["C–H 1.10 Å, order 0.95"], "forming": ["N–H 3.19 Å, order 0.00"], "other_bonds_between_the_two": ["Ir–N 1.96 Å, order 0.99"], "charge_on_the_first_reactants_atoms_e": 0.1, "spin_on_them": 0.78}]}], "rates": {"°C": [100, 200, 300, 400], "log10_rate_constant_cm3_per_molecule_and_s": {"ωB97M-V": [-13.6, -13.8, -13.9, -13.9], "PW6B95-D3(BJ)": [-12.5, -12.9, -13.2, -13.3], "PBE0-D3(BJ)": [-11.6, -12.2, -12.5, -12.8], "r²SCAN-D4": [-9.8, -10.7, -11.3, -11.7], "range": [3.8, 3.1, 2.6, 2.2]}, "ωB97M-V_log10_chance_per_collision": [-4.4, -4.6, -4.7, -4.8], "ωB97M-V_limited_at_300_°C_by": "a saddle", "ωB97M-V_tunnelling_factor_at_the_highest_saddle": [1.0, 1.0, 1.0, 1.0]}, "doubts": ["Some of these results are doubtful; see the notes after them."], "notes_on_the_results": {"doubts": ["Its highest saddle lies below the free reactants in electronic energy, where transition-state theory overstates the rate. No barrier was sought on the way into the complex before it."]}, "run_times": ["search over shapes, conformers and spins, with the learned potential OrbMol-v2, 4 runs (3 to 20 atoms): 9 to 117 s each on 4 vCPUs (AMD EPYC).", "ωB97X-D3(BJ) relaxations and vibrations, and single points in four functionals, in PySCF, 2 runs (19 to 20 atoms): 1,633 to 2,813 s each on 16 vCPUs (AMD EPYC).", "ωB97X-D3(BJ) relaxations and vibrations, and single points in four functionals, in PySCF, 2 runs (3 to 4 atoms): 12 to 16 s each on 4 vCPUs (AMD EPYC).", "ωB97X-D3(BJ) relaxations and vibrations, and single points in four functionals, in PySCF (19 atoms): 4,396 s on 8 vCPUs (AMD EPYC).", "search for a reaction's path, with the learned potential OrbMol-v2, 2 runs (23 atoms): 936 to 1,007 s each on 16 vCPUs (AMD EPYC).", "ωB97X-D3(BJ) saddle search and vibrations, and single points in four functionals, in PySCF (23 atoms): 4,037 s on 16 vCPUs (Intel Xeon).", "ωB97X-D3(BJ) relaxation of a complex, its vibrations, and single points in four functionals, in PySCF, 2 runs (23 atoms): 4,245 to 5,024 s each on 16 vCPUs (AMD EPYC)."]}